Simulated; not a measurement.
{"property": "segregation of a dopant, solute or vacancy to a planar fault", "host": "GaN", "host_structure": "wurtzite", "fault": "inversion domain boundary of the type IDB* on (1 0 -1 0)", "guest": "Ge on a site of Ga, at a charge of +1", "series": ["Guests on sites of Ga at the inversion domain boundary of the type IDB* on (1 0 -1 0) in wurtzite GaN"], "definition": "A segregation energy is that of the cell with the guest at a site, less that with it at the reference, 7.4 Å from the fault's middle. A negative one means that the fault binds the guest. The two elements change places across the boundary, and one side is shifted by c/2, so that as built no like atoms bond. The cell has a uniform background of opposite charge, and no free carriers. The record is for this charge alone, which needn't be the stable one.", "method": "r²SCAN, with plane waves and PAW, in a fixed periodic cell of 288 sites, in which the faults lie 17 Å apart and the guest 9.6 Å from its images. The learned potential PET-MAD, which knows no charge, relaxed 24 starts, with the guest or its neighbours pushed off each site. r²SCAN relaxed every atom, from each ideal site, shaken and without symmetry. The plane waves faded out smoothly about a cutoff of 510 eV, with Gaussian smearing of 0.01 eV, and energies are taken to zero width. The k-mesh was 2×2×1, shifted off Γ. The DFT code's search for lower electronic states ran on each final structure, and included magnetic ones. HSE06 and PBEsol repeated the main sites as single points on r²SCAN's structures, at 480 and 480 eV. The structures were scaled by 1.000 for PBEsol, which brings the pure host to that functional's own volume. There is no spin–orbit coupling, and no vibration or temperature. Neighbours are listed out to 2.37 Å, or to 1.22 times the nearest one's distance if that is more.", "known_errors": "No segregation energy has been checked against a measurement. Wider or longer cells moved ten guests' energies by 0.003 eV (3%) on average, and at most by 0.019. A search with about three times the starts, and harder shakes, changed one of 32 cases drawn at random by over 0.01 eV: an interstitial H, by 0.08. None of those guests had a lone pair.", "segregation_energy_on_the_site_nearest_the_fault's_middle_eV": {"r2SCAN": 0.035, "HSE06": 0.034, "PBEsol": 0.031}, "agreement": "The methods agree on the sign. They span 0.004, or 12% of their mean size.", "lowest_site_near_the_fault": {"height_ang": -1.85, "segregation_energy_eV": {"r2SCAN": -0.104, "HSE06": -0.105, "PBEsol": -0.1}}, "sites": [{"height_ang": -0.98, "segregation_energy_eV": {"r2SCAN": 0.035, "HSE06": 0.034, "PBEsol": 0.031}, "r2SCAN": {"without_the_guest": {"neighbours_ang": "2 N at 1.928, 1 N at 1.948, 1 N at 1.982", "bader_charge_e": 1.67}, "neighbours_ang": "2 N at 1.870, 1 N at 1.879, 1 N at 1.897", "move_off_the_site_ang": 0.02, "bader_charge_e": 2.07, "gap_on_a_mesh_that_misses_the_band_edges_eV": 2.95}}, {"height_ang": -1.85, "segregation_energy_eV": {"r2SCAN": -0.104, "HSE06": -0.105, "PBEsol": -0.1}, "r2SCAN": {"without_the_guest": {"neighbours_ang": "2 N at 1.925, 1 N at 1.945, 1 N at 1.955", "bader_charge_e": 1.68}, "neighbours_ang": "2 N at 1.863, 2 N at 1.883", "move_off_the_site_ang": 0.01, "bader_charge_e": 2.09, "gap_on_a_mesh_that_misses_the_band_edges_eV": 2.96}}, {"height_ang": -3.71, "segregation_energy_eV": {"r2SCAN": 0.033}, "r2SCAN": {"without_the_guest": {"neighbours_ang": "2 N at 1.944, 2 N at 1.952", "bader_charge_e": 1.67}, "neighbours_ang": "3 N at 1.880, 1 N at 1.885", "move_off_the_site_ang": 0.0, "bader_charge_e": 2.07, "gap_on_a_mesh_that_misses_the_band_edges_eV": 2.96}}, {"height_ang": -4.61, "segregation_energy_eV": {"r2SCAN": -0.015}, "r2SCAN": {"without_the_guest": {"neighbours_ang": "3 N at 1.945, 1 N at 1.955", "bader_charge_e": 1.67}, "neighbours_ang": "3 N at 1.880, 1 N at 1.890", "move_off_the_site_ang": 0.0, "bader_charge_e": 2.07, "gap_on_a_mesh_that_misses_the_band_edges_eV": 2.97}}, {"height_ang": -6.46, "segregation_energy_eV": {"r2SCAN": 0.007}, "r2SCAN": {"without_the_guest": {"neighbours_ang": "3 N at 1.946, 1 N at 1.953", "bader_charge_e": 1.67}, "neighbours_ang": "3 N at 1.880, 1 N at 1.888", "move_off_the_site_ang": 0.0, "bader_charge_e": 2.07, "gap_on_a_mesh_that_misses_the_band_edges_eV": 2.98}}, {"height_ang": -7.37, "role": "the reference", "stands_at_eV": 0.0, "r2SCAN": {"without_the_guest": {"neighbours_ang": "3 N at 1.945, 1 N at 1.954", "bader_charge_e": 1.67}, "neighbours_ang": "3 N at 1.880, 1 N at 1.889", "move_off_the_site_ang": 0.0, "bader_charge_e": 2.07, "gap_on_a_mesh_that_misses_the_band_edges_eV": 2.98}}], "clean_fault_r2SCAN": {"energy_mJ_per_m2": 323, "expansion_along_the_normal_ang": 0.044, "volume_for_each_site_ang3": 11.41}, "perfect_crystal_r2SCAN": {"space_group": "P6_3mc (186)", "unstrained_cell_to_which_the_indices_refer": {"a_ang": 3.184, "b_ang": 3.184, "c_ang": 5.184, "alpha": 90.0, "beta": 90.0, "gamma": 120.0}, "bulk_modulus_at_fixed_shape_and_sites_GPa": 197, "unstrained_gap_eV": 2.37}, "structures_r2SCAN": {"about": "The atoms are those nearest the guest, in Å from it, with z along the fault's normal.", "cell_ang": [[9.551, 0.0, 0.0], [0.0, 10.369, 0.0], [0.0, 0.0, 33.174]], "at_a_height_of_-0.98_ang": ["Ge 0.000 0.000 0.000", "N -1.538 0.630 -0.857", "N 1.538 0.630 -0.857", "N 0.000 0.100 1.876", "N 0.000 -1.897 -0.016", "Ga 0.000 -1.916 1.968", "Ga -1.585 -0.012 -2.758", "Ga -1.611 -2.592 -0.898", "Ga -1.585 2.616 -0.873", "Ga 1.585 -0.012 -2.758", "Ga 1.585 2.616 -0.873", "Ga 1.612 -2.592 -0.898", "Ga 3.196 0.016 0.005", "Ga -3.196 0.016 0.005", "N 0.000 3.223 0.015", "Ga -1.608 0.730 2.825", "Ga 1.609 0.730 2.825"], "at_the_reference": ["Ge 0.000 0.000 0.000", "N 0.000 0.619 -1.773", "N 1.540 0.618 0.887", "N -1.540 0.618 0.887", "N 0.000 -1.889 0.000", "Ga 1.610 -2.592 0.931", "Ga -1.610 -2.592 0.931", "Ga 0.000 -2.592 -1.863", "Ga 1.588 2.614 0.918", "Ga -1.588 2.614 0.918", "Ga 0.000 2.614 -1.837", "Ga 3.198 -0.010 -0.015", "Ga -3.198 -0.010 -0.015", "Ga 1.611 -0.010 -2.763", "Ga -1.611 -0.010 -2.763", "Ga 1.585 -0.008 2.783", "Ga -1.585 -0.008 2.783", "N 0.000 3.236 0.000"]}, "run_times": ["r²SCAN relaxation of the perfect crystal, in the DFT code (4 atoms): 12 s on 8 vCPUs (AMD EPYC).", "a search of a boundary's structures on the learned potential PET-MAD (48 atoms): 48 s on 16 vCPUs (AMD EPYC).", "r²SCAN relaxation of a fault, with single points of it and of the perfect crystal, in the DFT code (48 atoms): 442 s on 16 vCPUs (AMD EPYC).", "a search of a guest's sites and forms on the learned potential PET-MAD (288 atoms): 183 s on 16 vCPUs (AMD EPYC).", "r²SCAN runs of the wide cell without a guest, in the DFT code, 2 runs (288 atoms): 31 to 311 s each on 16 vCPUs (AMD EPYC, Intel Xeon).", "r²SCAN relaxation and single point of a guest at one site, in the DFT code, 6 runs (288 atoms): 538 to 1,509 s each on 16 vCPUs (AMD EPYC, Intel Xeon).", "HSE06 single points on r²SCAN's structures, in the DFT code (288 atoms): 5,353 s on 32 vCPUs (AMD EPYC 9755).", "PBEsol search for the perfect crystal's volume, in the DFT code (4 atoms): 4 s on 8 vCPUs (AMD EPYC).", "PBEsol single points on r²SCAN's structures, in the DFT code, 3 runs (288 atoms): 195 to 259 s each on 16 vCPUs (AMD EPYC, Intel Xeon 6975P-C)."]}